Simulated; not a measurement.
{"series": "Thermal ALD on ε-TaN(10-11) from Ta(CH3)3Cl2", "what_changes": "the co-reactant", "about": "These values are gathered from the members' own records, and the series may have further members that aren't given here. A pair of members is compared in the methods that have both. The methods disagree on it if two put it in opposite orders, each by more than any stated margin, and it's otherwise too close to tell if one is within that margin. Signs are counted likewise. A percentage is null where the mean size is within the margin. Agreement between methods doesn't show that they're right.", "quantities": [{"quantity": "the lowest temperature at which the film grows, limited or not, in K", "methods_and_checks": ["Our own mean-field simulations of thermal ALD on one face of the film, every 25 °C from 50 to 650 °C, with rate constants from plane-wave DFT: rev-vdW-DF2's structures and vibrations, and each functional's single points. Doses are 10 Pa of the precursor for 2 s and 100 Pa of each co-reactant for 10 s. optB88-vdW is close kin to rev-vdW-DF2, and RPBE has no dispersion, which can give a molecule a false barrier to landing. The model has only the film's own surface and buries free carbon only where a quantity says so, so it can miss the decomposition that ends a real window. It assumes that by-products never return, so that an uphill cycle can run, that a dose of Si or B limits itself, and that just one layer of a compound film can react in a cycle, and mixes freely. It also assumes that H and a co-reactant's own species don't crowd the precursor's, though in DFT's layers they do. Many windows rest on that, so a note gives rev-vdW-DF2's value with shared crowding where it differs. Each cycle has its own list of steps, whose choice can change a carbon-bearing precursor's growth hundreds of times, and decide whether there is any. A full layer can jam, since a step's products need their whole size in it, which can give a false lack of growth. Growth can be very sensitive to those sizes: making one residue 7% smaller cut one cycle's a hundredfold, and giving fragments that differ only in H their own sizes, in place of one, moved some onsets by over 200 K, in several functionals alike. Growth counts as the film's where it's near its composition, the precursor doesn't go on depositing with its residues, and no one foreign solid stays favoured, with over one atom a nm² of its foreign elements on the face, through all the doses (in unlimited growth, the precursor's) of the last cycle, or of most of the last ones where they swing. One usually is after some dose, so a real film may be impure. Growth doesn't count as self-limited where a longer dose of the precursor, or of a co-reactant with Al or Zn, was found to raise the deposit steeply, to several layers. All four functionals put every checked deposition from a halide, a carbonyl or RuO4 too far uphill, by about half of its enthalpy's mean size, so a lack of growth, or etching, may be false even where they agree. This model missed our pass mark against published processes (70% of each outcome right, and temperatures within 50 K, better than guessing their median and 75% in order). So did an earlier version, whose cases guided its changes. It ran at its own doses, on flat faces, and is fitted to no case, but wasn't built blind to any. Growth counted, self-limited or not, at any temperature that the paper tried, unless one foreign solid stayed favoured. The figures are rev-vdW-DF2's. Its new cases are too few for a pass. Of 6 processes that grew the metal, it grew it in 3, but all of those are just old cases with one more dose. In 6 that grew an oxide or a nitride, it grew no metal, but nothing else either. For 7 precursors, its temperatures of decomposition were a mean 219 K from the published ones (42% of the absolute temperature; +162 K with its sign), or 120 K (23%; +40 K) if their carbon can become graphite, against 85 K for guessing their median. Many of the published ones are only upper bounds, and one is disputed. On the old cases, which are no test of the changes, it grew the metal in 19 of the 24 that did (RPBE in 4, and rev-vdW-DF2 in 2 if every adsorbate crowds every other), and wrongly in 3 of the 11 that didn't. It was off by 78 K (16%; +58 K) in 18 lowest reported temperatures of growth, against 47 K for guessing, and by 267 K (50%; +255 K) in 8 of decomposition, or 126 K (24%; +37 K) with graphite, against 86 K. Temperatures outside 50 to 650 °C count as those ends, and without graphite 9 of the 15 precursors didn't decompose below 650 °C. Most of the processes that grew the metal burn the ligands of Ru, Rh or Ir, and none confirms the model's growth from a chloride, or of a silicide or an aluminide. The model also missed our pass mark on published processes for Co, Cu, Ni, Pt, W and four nitrides, with no silicide or aluminide among them. They were listed beforehand, but the model was then changed after runs on closely related cycles, and a few weren't calculated. In rev-vdW-DF2 it grew the metal in 13 of 15 that did (7 if every adsorbate crowds every other, and 4 in RPBE), though two of those were only a Cu precursor's own decomposition. The count stayed at 13 until more of nitrogen's steps were added, which made it 14, but that came after these results had been seen, so the gain is no test. It grew the metal in just 2 of 12 more that had been set aside as poorer tests. It grew a conducting nitride in 2 of 10 that did, and only from 450 °C. Of 28 that gave an oxide, another nitride or nothing, it wrongly grew the conductor in 11 (4 with that crowding), and nothing in 14. With O₂ or O₃ as the only co-reactant, all 12 processes of Co, Cu, Ni and W really gave oxides, but it gave the metal in 7. It was off by a mean 122 K (23% of the absolute temperature; +89 K with its sign) in 11 lowest reported temperatures of growth, most of all on the nitrides, against 79 K for guessing their median. In 11 temperatures of decomposition, many only bounds and none on Cu or Ni, it was off by 264 K (51%; +264 K), or 135 K (26%; +84 K) with graphite, against 66 K. Those figures count as 650 °C the 2 that didn't grow below that, and the 7 that didn't decompose (1 with graphite)."], "members": [{"member": "(CH3)2NNH2", "note": "None up to 923 K in rev-vdW-DF2, r²SCAN+rVV10, optB88-vdW and RPBE. The cycles already deposit from 598 K in rev-vdW-DF2 (solid C) and 698 K in r²SCAN+rVV10 (solid C), and only the favouring of that solid keeps this from counting. How much of it would form wasn't calculated. On a nitride the model has only some of the states through which a real cycle may run, and the metal has to lose its halogens and organic ligands before it joins the film. That can decide the outcome, so a lack of growth may be false. Any metal from the precursor by itself grows at this compound face's rates, though it would soon cover the face, so such growth may be false. The precursor's carbon has no sink in the model's main runs, so any that stays shuts the face, and limits the growth by assumption. A lack of deposition by the precursor alone, or a window's upper end, is therefore no sign that it's stable. In the other limit, if its carbon can also become graphite with no barrier, which may be too easy, the precursor alone first goes on depositing at 300 °C in rev-vdW-DF2. Only bare C atoms and chains become graphite, so any other fragments can jam the face, and delay that by over 100 K. Growth counts as self-limited at 450 to 475 °C in rev-vdW-DF2; 525 to 600 °C in r²SCAN+rVV10; 425 to 475 °C in optB88-vdW, though it's unlimited at a lower temperature. Only thresholds tell the two apart, so it may still rise in step with the dose. In rev-vdW-DF2 at 400 °C a dose converts or removes nearly all of the main solid in the one layer within reach, so with a deeper reach it might go on."}, {"member": "(CH3)3CNH2", "note": "None up to 923 K in rev-vdW-DF2, r²SCAN+rVV10, optB88-vdW and RPBE. On a nitride the model has only some of the states through which a real cycle may run, and the metal has to lose its halogens and organic ligands before it joins the film. That can decide the outcome, so a lack of growth may be false. Any metal from the precursor by itself grows at this compound face's rates, though it would soon cover the face, so such growth may be false. The precursor's carbon has no sink in the model's main runs, so any that stays shuts the face, and limits the growth by assumption. A lack of deposition by the precursor alone, or a window's upper end, is therefore no sign that it's stable. In the other limit, if its carbon can also become graphite with no barrier, which may be too easy, the precursor alone first goes on depositing at 300 °C in rev-vdW-DF2. Only bare C atoms and chains become graphite, so any other fragments can jam the face, and delay that by over 100 K."}, {"member": "H2 and then NH3", "note": "With shared crowding, 673 K. At 375 °C rev-vdW-DF2 favours solid C after Ta(CH3)3Cl2, by 1.81 eV an atom; and TaC after H2, by 0.26 eV an atom. The model keeps such atoms on top, for another dose to remove, so a real film may be less pure, or that solid. On a nitride the model has only some of the states through which a real cycle may run, and the metal has to lose its halogens and organic ligands before it joins the film. That can decide the outcome, so a lack of growth may be false. In rev-vdW-DF2 a deposit of another composition grows at 275 to 300 °C, which doesn't count as the film. At 275 °C the solids gain 1.7 N for each Ta. At 325 °C in rev-vdW-DF2; 450 °C in r²SCAN+rVV10; 450 °C in optB88-vdW; 500 °C in RPBE the deposit has over 1.25 N for each Ta, so it's partly or wholly a higher nitride, though within 9 at.% of TaN. Any metal from the precursor by itself grows at this compound face's rates, though it would soon cover the face, so such growth may be false. The precursor's carbon has no sink in the model's main runs, so any that stays shuts the face, and limits the growth by assumption. A lack of deposition by the precursor alone, or a window's upper end, is therefore no sign that it's stable. In the other limit, if its carbon can also become graphite with no barrier, which may be too easy, the precursor alone first goes on depositing at 300 °C in rev-vdW-DF2. Only bare C atoms and chains become graphite, so any other fragments can jam the face, and delay that by over 100 K. In rev-vdW-DF2 at 375 °C more of the metal goes into Ta5N6 than into TaN. It counts as the film because the whole deposit is within 9 at.% of its composition. Growth counts as self-limited at 450 to 525 °C in rev-vdW-DF2; 525 to 600 °C in r²SCAN+rVV10; 450 to 525 °C in optB88-vdW, but may not be saturated, since at up to 100 K less the deposit rises steeply with a longer dose. In rev-vdW-DF2 at 300 to 400 °C a dose converts or removes nearly all of the main solid in the one layer within reach, so with a deeper reach it might go on.", "rev-vdW-DF2": 598.0, "r²SCAN+rVV10": 723.0, "optB88-vdW": 723.0, "RPBE": 773.0}, {"member": "N2H4", "note": "None up to 923 K in RPBE. The cycles already deposit from 548 K in rev-vdW-DF2 (solid C), 698 K in r²SCAN+rVV10 (solid C) and 798 K in optB88-vdW (solid C), and only the favouring of that solid keeps this from counting. How much of it would form wasn't calculated. On a nitride the model has only some of the states through which a real cycle may run, and the metal has to lose its halogens and organic ligands before it joins the film. That can decide the outcome, so a lack of growth may be false. Any metal from the precursor by itself grows at this compound face's rates, though it would soon cover the face, so such growth may be false. The precursor's carbon has no sink in the model's main runs, so any that stays shuts the face, and limits the growth by assumption. A lack of deposition by the precursor alone, or a window's upper end, is therefore no sign that it's stable. In the other limit, if its carbon can also become graphite with no barrier, which may be too easy, the precursor alone first goes on depositing at 300 °C in rev-vdW-DF2. Only bare C atoms and chains become graphite, so any other fragments can jam the face, and delay that by over 100 K. Growth counts as self-limited at 450 to 650 °C in rev-vdW-DF2; 525 to 650 °C in r²SCAN+rVV10; 425 to 650 °C in optB88-vdW, though it's unlimited at a lower temperature. Only thresholds tell the two apart, so it may still rise in step with the dose. In rev-vdW-DF2 at 200 to 300 and 400 °C a dose converts or removes nearly all of the main solid in the one layer within reach, so with a deeper reach it might go on.", "rev-vdW-DF2": 848.0, "r²SCAN+rVV10": 848.0, "optB88-vdW": 873.0}, {"member": "NH3", "note": "None up to 923 K in RPBE. With shared crowding, none. The cycles already deposit from 598 K in rev-vdW-DF2 (solid C), 698 K in r²SCAN+rVV10 (solid C) and 798 K in optB88-vdW (solid C), and only the favouring of that solid keeps this from counting. How much of it would form wasn't calculated. On a nitride the model has only some of the states through which a real cycle may run, and the metal has to lose its halogens and organic ligands before it joins the film. That can decide the outcome, so a lack of growth may be false. In rev-vdW-DF2 a deposit of another composition grows at 300 °C, which doesn't count as the film. At 300 °C the solids gain 1.5 N for each Ta. Any metal from the precursor by itself grows at this compound face's rates, though it would soon cover the face, so such growth may be false. The precursor's carbon has no sink in the model's main runs, so any that stays shuts the face, and limits the growth by assumption. A lack of deposition by the precursor alone, or a window's upper end, is therefore no sign that it's stable. In the other limit, if its carbon can also become graphite with no barrier, which may be too easy, the precursor alone first goes on depositing at 300 °C in rev-vdW-DF2. Only bare C atoms and chains become graphite, so any other fragments can jam the face, and delay that by over 100 K. Growth counts as self-limited at 450 to 650 °C in rev-vdW-DF2; 500 to 650 °C in r²SCAN+rVV10; 425 to 650 °C in optB88-vdW, though it's unlimited at a lower temperature. Only thresholds tell the two apart, so it may still rise in step with the dose. In rev-vdW-DF2 at 325 to 400 °C a dose converts or removes nearly all of the main solid in the one layer within reach, so with a deeper reach it might go on.", "rev-vdW-DF2": 848.0, "r²SCAN+rVV10": 873.0, "optB88-vdW": 848.0}, {"member": "NH3 and then H2", "note": "With shared crowding, 473 K. At 350 °C rev-vdW-DF2 favours solid C after Ta(CH3)3Cl2, by 1.83 eV an atom; and C after NH3, by 1.28 eV an atom. The model keeps such atoms on top, for another dose to remove, so a real film may be less pure, or that solid. On a nitride the model has only some of the states through which a real cycle may run, and the metal has to lose its halogens and organic ligands before it joins the film. That can decide the outcome, so a lack of growth may be false. In rev-vdW-DF2 a deposit of another composition grows at 250 °C, which doesn't count as the film. At 250 °C the solids gain 1.5 N for each Ta. At 275 °C in rev-vdW-DF2; 325 °C in r²SCAN+rVV10; 350 to 425 °C in optB88-vdW the deposit has over 1.25 N for each Ta, so it's partly or wholly a higher nitride, though within 9 at.% of TaN. Any metal from the precursor by itself grows at this compound face's rates, though it would soon cover the face, so such growth may be false. The precursor's carbon has no sink in the model's main runs, so any that stays shuts the face, and limits the growth by assumption. A lack of deposition by the precursor alone, or a window's upper end, is therefore no sign that it's stable. In the other limit, if its carbon can also become graphite with no barrier, which may be too easy, the precursor alone first goes on depositing at 300 °C in rev-vdW-DF2. Only bare C atoms and chains become graphite, so any other fragments can jam the face, and delay that by over 100 K. Growth counts as self-limited at 450 to 525 °C in rev-vdW-DF2; 525 to 600 °C in r²SCAN+rVV10; 450 to 525 °C in optB88-vdW, but may not be saturated, since at up to 100 K less the deposit rises steeply with a longer dose. In rev-vdW-DF2 at 275 to 400 °C a dose converts or removes nearly all of the main solid in the one layer within reach, so with a deeper reach it might go on.", "rev-vdW-DF2": 548.0, "r²SCAN+rVV10": 598.0, "optB88-vdW": 623.0, "RPBE": 698.0}], "agreement": {"margin": 25.0, "all methods but RPBE": {"on_each_member's_sign": {"agree": 4, "disagree": 0}, "on_each_pair's_order": {"agree": 5, "disagree": 0, "too_close_to_tell": 1}}, "all methods": {"on_each_member's_sign": {"agree": 4, "disagree": 0}, "on_each_pair's_order": {"agree": 5, "disagree": 0, "too_close_to_tell": 1}}, "r²SCAN+rVV10 against rev-vdW-DF2": {"on_each_member's_sign": {"agree": 4, "disagree": 0}, "on_each_pair's_order": {"agree": 5, "disagree": 0, "too_close_to_tell": 1}, "mean_difference": 50.0, "mean_absolute_difference_as_percent_of_the_mean_size": 7.0, "mean_absolute_difference_in_changes_between_members_as_percent_of_their_mean_size": 34.8}, "optB88-vdW against rev-vdW-DF2": {"on_each_member's_sign": {"agree": 4, "disagree": 0}, "on_each_pair's_order": {"agree": 5, "disagree": 0, "too_close_to_tell": 1}, "mean_difference": 56.2, "mean_absolute_difference_as_percent_of_the_mean_size": 7.9, "mean_absolute_difference_in_changes_between_members_as_percent_of_their_mean_size": 37.0}, "RPBE against rev-vdW-DF2": {"on_each_member's_sign": {"agree": 2, "disagree": 0}, "on_each_pair's_order": {"agree": 1, "disagree": 0}, "mean_difference": 162.0, "mean_absolute_difference_as_percent_of_the_mean_size": 28.4, "mean_absolute_difference_in_changes_between_members_as_percent_of_their_mean_size": 50.0}}}, {"quantity": "the width of the film's window of self-limited growth up to 400 °C, in K (25 for each temperature in it)", "methods_and_checks": ["Our own mean-field simulations of thermal ALD on one face of the film, every 25 °C from 50 to 650 °C, with rate constants from plane-wave DFT: rev-vdW-DF2's structures and vibrations, and each functional's single points. Doses are 10 Pa of the precursor for 2 s and 100 Pa of each co-reactant for 10 s. optB88-vdW is close kin to rev-vdW-DF2, and RPBE has no dispersion, which can give a molecule a false barrier to landing. The model has only the film's own surface and buries free carbon only where a quantity says so, so it can miss the decomposition that ends a real window. It assumes that by-products never return, so that an uphill cycle can run, that a dose of Si or B limits itself, and that just one layer of a compound film can react in a cycle, and mixes freely. It also assumes that H and a co-reactant's own species don't crowd the precursor's, though in DFT's layers they do. Many windows rest on that, so a note gives rev-vdW-DF2's value with shared crowding where it differs. Each cycle has its own list of steps, whose choice can change a carbon-bearing precursor's growth hundreds of times, and decide whether there is any. A full layer can jam, since a step's products need their whole size in it, which can give a false lack of growth. Growth can be very sensitive to those sizes: making one residue 7% smaller cut one cycle's a hundredfold, and giving fragments that differ only in H their own sizes, in place of one, moved some onsets by over 200 K, in several functionals alike. Growth counts as the film's where it's near its composition, the precursor doesn't go on depositing with its residues, and no one foreign solid stays favoured, with over one atom a nm² of its foreign elements on the face, through all the doses (in unlimited growth, the precursor's) of the last cycle, or of most of the last ones where they swing. One usually is after some dose, so a real film may be impure. Growth doesn't count as self-limited where a longer dose of the precursor, or of a co-reactant with Al or Zn, was found to raise the deposit steeply, to several layers. All four functionals put every checked deposition from a halide, a carbonyl or RuO4 too far uphill, by about half of its enthalpy's mean size, so a lack of growth, or etching, may be false even where they agree. This model missed our pass mark against published processes (70% of each outcome right, and temperatures within 50 K, better than guessing their median and 75% in order). So did an earlier version, whose cases guided its changes. It ran at its own doses, on flat faces, and is fitted to no case, but wasn't built blind to any. Growth counted, self-limited or not, at any temperature that the paper tried, unless one foreign solid stayed favoured. The figures are rev-vdW-DF2's. Its new cases are too few for a pass. Of 6 processes that grew the metal, it grew it in 3, but all of those are just old cases with one more dose. In 6 that grew an oxide or a nitride, it grew no metal, but nothing else either. For 7 precursors, its temperatures of decomposition were a mean 219 K from the published ones (42% of the absolute temperature; +162 K with its sign), or 120 K (23%; +40 K) if their carbon can become graphite, against 85 K for guessing their median. Many of the published ones are only upper bounds, and one is disputed. On the old cases, which are no test of the changes, it grew the metal in 19 of the 24 that did (RPBE in 4, and rev-vdW-DF2 in 2 if every adsorbate crowds every other), and wrongly in 3 of the 11 that didn't. It was off by 78 K (16%; +58 K) in 18 lowest reported temperatures of growth, against 47 K for guessing, and by 267 K (50%; +255 K) in 8 of decomposition, or 126 K (24%; +37 K) with graphite, against 86 K. Temperatures outside 50 to 650 °C count as those ends, and without graphite 9 of the 15 precursors didn't decompose below 650 °C. Most of the processes that grew the metal burn the ligands of Ru, Rh or Ir, and none confirms the model's growth from a chloride, or of a silicide or an aluminide. The model also missed our pass mark on published processes for Co, Cu, Ni, Pt, W and four nitrides, with no silicide or aluminide among them. They were listed beforehand, but the model was then changed after runs on closely related cycles, and a few weren't calculated. In rev-vdW-DF2 it grew the metal in 13 of 15 that did (7 if every adsorbate crowds every other, and 4 in RPBE), though two of those were only a Cu precursor's own decomposition. The count stayed at 13 until more of nitrogen's steps were added, which made it 14, but that came after these results had been seen, so the gain is no test. It grew the metal in just 2 of 12 more that had been set aside as poorer tests. It grew a conducting nitride in 2 of 10 that did, and only from 450 °C. Of 28 that gave an oxide, another nitride or nothing, it wrongly grew the conductor in 11 (4 with that crowding), and nothing in 14. With O₂ or O₃ as the only co-reactant, all 12 processes of Co, Cu, Ni and W really gave oxides, but it gave the metal in 7. It was off by a mean 122 K (23% of the absolute temperature; +89 K with its sign) in 11 lowest reported temperatures of growth, most of all on the nitrides, against 79 K for guessing their median. In 11 temperatures of decomposition, many only bounds and none on Cu or Ni, it was off by 264 K (51%; +264 K), or 135 K (26%; +84 K) with graphite, against 66 K. Those figures count as 650 °C the 2 that didn't grow below that, and the 7 that didn't decompose (1 with graphite)."], "members": [{"member": "(CH3)2NNH2", "note": "On a nitride the model has only some of the states through which a real cycle may run, and the metal has to lose its halogens and organic ligands before it joins the film. That can decide the outcome, so a lack of growth may be false. Any metal from the precursor by itself grows at this compound face's rates, though it would soon cover the face, so such growth may be false. The precursor's carbon has no sink in the model's main runs, so any that stays shuts the face, and limits the growth by assumption. A lack of deposition by the precursor alone, or a window's upper end, is therefore no sign that it's stable. In the other limit, if its carbon can also become graphite with no barrier, which may be too easy, the precursor alone first goes on depositing at 300 °C in rev-vdW-DF2. Only bare C atoms and chains become graphite, so any other fragments can jam the face, and delay that by over 100 K. Growth counts as self-limited at 450 to 475 °C in rev-vdW-DF2; 525 to 600 °C in r²SCAN+rVV10; 425 to 475 °C in optB88-vdW, though it's unlimited at a lower temperature. Only thresholds tell the two apart, so it may still rise in step with the dose. In rev-vdW-DF2 at 400 °C a dose converts or removes nearly all of the main solid in the one layer within reach, so with a deeper reach it might go on.", "rev-vdW-DF2": 0.0, "r²SCAN+rVV10": 0.0, "optB88-vdW": 0.0, "RPBE": 0.0}, {"member": "(CH3)3CNH2", "note": "On a nitride the model has only some of the states through which a real cycle may run, and the metal has to lose its halogens and organic ligands before it joins the film. That can decide the outcome, so a lack of growth may be false. Any metal from the precursor by itself grows at this compound face's rates, though it would soon cover the face, so such growth may be false. The precursor's carbon has no sink in the model's main runs, so any that stays shuts the face, and limits the growth by assumption. A lack of deposition by the precursor alone, or a window's upper end, is therefore no sign that it's stable. In the other limit, if its carbon can also become graphite with no barrier, which may be too easy, the precursor alone first goes on depositing at 300 °C in rev-vdW-DF2. Only bare C atoms and chains become graphite, so any other fragments can jam the face, and delay that by over 100 K.", "rev-vdW-DF2": 0.0, "r²SCAN+rVV10": 0.0, "optB88-vdW": 0.0, "RPBE": 0.0}, {"member": "H2 and then NH3", "note": "With shared crowding, 0 K. The precursor's own deposition leaves 0 K of rev-vdW-DF2's window if its carbon can also become graphite with no barrier. At 375 °C rev-vdW-DF2 favours solid C after Ta(CH3)3Cl2, by 1.81 eV an atom; and TaC after H2, by 0.26 eV an atom. The model keeps such atoms on top, for another dose to remove, so a real film may be less pure, or that solid. On a nitride the model has only some of the states through which a real cycle may run, and the metal has to lose its halogens and organic ligands before it joins the film. That can decide the outcome, so a lack of growth may be false. In rev-vdW-DF2 a deposit of another composition grows at 275 to 300 °C, which doesn't count as the film. At 275 °C the solids gain 1.7 N for each Ta. At 325 °C in rev-vdW-DF2; 450 °C in r²SCAN+rVV10; 450 °C in optB88-vdW; 500 °C in RPBE the deposit has over 1.25 N for each Ta, so it's partly or wholly a higher nitride, though within 9 at.% of TaN. Any metal from the precursor by itself grows at this compound face's rates, though it would soon cover the face, so such growth may be false. The precursor's carbon has no sink in the model's main runs, so any that stays shuts the face, and limits the growth by assumption. A lack of deposition by the precursor alone, or a window's upper end, is therefore no sign that it's stable. In the other limit, if its carbon can also become graphite with no barrier, which may be too easy, the precursor alone first goes on depositing at 300 °C in rev-vdW-DF2. Only bare C atoms and chains become graphite, so any other fragments can jam the face, and delay that by over 100 K. In rev-vdW-DF2 at 375 °C more of the metal goes into Ta5N6 than into TaN. It counts as the film because the whole deposit is within 9 at.% of its composition. Growth counts as self-limited at 450 to 525 °C in rev-vdW-DF2; 525 to 600 °C in r²SCAN+rVV10; 450 to 525 °C in optB88-vdW, but may not be saturated, since at up to 100 K less the deposit rises steeply with a longer dose. In rev-vdW-DF2 at 300 to 400 °C a dose converts or removes nearly all of the main solid in the one layer within reach, so with a deeper reach it might go on.", "rev-vdW-DF2": 75.0, "r²SCAN+rVV10": 0.0, "optB88-vdW": 0.0, "RPBE": 0.0}, {"member": "N2H4", "note": "On a nitride the model has only some of the states through which a real cycle may run, and the metal has to lose its halogens and organic ligands before it joins the film. That can decide the outcome, so a lack of growth may be false. Any metal from the precursor by itself grows at this compound face's rates, though it would soon cover the face, so such growth may be false. The precursor's carbon has no sink in the model's main runs, so any that stays shuts the face, and limits the growth by assumption. A lack of deposition by the precursor alone, or a window's upper end, is therefore no sign that it's stable. In the other limit, if its carbon can also become graphite with no barrier, which may be too easy, the precursor alone first goes on depositing at 300 °C in rev-vdW-DF2. Only bare C atoms and chains become graphite, so any other fragments can jam the face, and delay that by over 100 K. Growth counts as self-limited at 450 to 650 °C in rev-vdW-DF2; 525 to 650 °C in r²SCAN+rVV10; 425 to 650 °C in optB88-vdW, though it's unlimited at a lower temperature. Only thresholds tell the two apart, so it may still rise in step with the dose. In rev-vdW-DF2 at 200 to 300 and 400 °C a dose converts or removes nearly all of the main solid in the one layer within reach, so with a deeper reach it might go on.", "rev-vdW-DF2": 0.0, "r²SCAN+rVV10": 0.0, "optB88-vdW": 0.0, "RPBE": 0.0}, {"member": "NH3", "note": "On a nitride the model has only some of the states through which a real cycle may run, and the metal has to lose its halogens and organic ligands before it joins the film. That can decide the outcome, so a lack of growth may be false. In rev-vdW-DF2 a deposit of another composition grows at 300 °C, which doesn't count as the film. At 300 °C the solids gain 1.5 N for each Ta. Any metal from the precursor by itself grows at this compound face's rates, though it would soon cover the face, so such growth may be false. The precursor's carbon has no sink in the model's main runs, so any that stays shuts the face, and limits the growth by assumption. A lack of deposition by the precursor alone, or a window's upper end, is therefore no sign that it's stable. In the other limit, if its carbon can also become graphite with no barrier, which may be too easy, the precursor alone first goes on depositing at 300 °C in rev-vdW-DF2. Only bare C atoms and chains become graphite, so any other fragments can jam the face, and delay that by over 100 K. Growth counts as self-limited at 450 to 650 °C in rev-vdW-DF2; 500 to 650 °C in r²SCAN+rVV10; 425 to 650 °C in optB88-vdW, though it's unlimited at a lower temperature. Only thresholds tell the two apart, so it may still rise in step with the dose. In rev-vdW-DF2 at 325 to 400 °C a dose converts or removes nearly all of the main solid in the one layer within reach, so with a deeper reach it might go on.", "rev-vdW-DF2": 0.0, "r²SCAN+rVV10": 0.0, "optB88-vdW": 0.0, "RPBE": 0.0}, {"member": "NH3 and then H2", "note": "With shared crowding, 50 K. The precursor's own deposition leaves 25 K of rev-vdW-DF2's window if its carbon can also become graphite with no barrier. At 350 °C rev-vdW-DF2 favours solid C after Ta(CH3)3Cl2, by 1.83 eV an atom; and C after NH3, by 1.28 eV an atom. The model keeps such atoms on top, for another dose to remove, so a real film may be less pure, or that solid. On a nitride the model has only some of the states through which a real cycle may run, and the metal has to lose its halogens and organic ligands before it joins the film. That can decide the outcome, so a lack of growth may be false. In rev-vdW-DF2 a deposit of another composition grows at 250 °C, which doesn't count as the film. At 250 °C the solids gain 1.5 N for each Ta. At 275 °C in rev-vdW-DF2; 325 °C in r²SCAN+rVV10; 350 to 425 °C in optB88-vdW the deposit has over 1.25 N for each Ta, so it's partly or wholly a higher nitride, though within 9 at.% of TaN. Any metal from the precursor by itself grows at this compound face's rates, though it would soon cover the face, so such growth may be false. The precursor's carbon has no sink in the model's main runs, so any that stays shuts the face, and limits the growth by assumption. A lack of deposition by the precursor alone, or a window's upper end, is therefore no sign that it's stable. In the other limit, if its carbon can also become graphite with no barrier, which may be too easy, the precursor alone first goes on depositing at 300 °C in rev-vdW-DF2. Only bare C atoms and chains become graphite, so any other fragments can jam the face, and delay that by over 100 K. Growth counts as self-limited at 450 to 525 °C in rev-vdW-DF2; 525 to 600 °C in r²SCAN+rVV10; 450 to 525 °C in optB88-vdW, but may not be saturated, since at up to 100 K less the deposit rises steeply with a longer dose. In rev-vdW-DF2 at 275 to 400 °C a dose converts or removes nearly all of the main solid in the one layer within reach, so with a deeper reach it might go on.", "rev-vdW-DF2": 100.0, "r²SCAN+rVV10": 100.0, "optB88-vdW": 0.0, "RPBE": 0.0}], "agreement": {"margin": 25.0, "all methods but RPBE": {"on_each_member's_sign": {"agree": 0, "disagree": 0, "too_close_to_tell": 6}, "on_each_pair's_order": {"agree": 0, "disagree": 0, "too_close_to_tell": 15}}, "all methods": {"on_each_member's_sign": {"agree": 0, "disagree": 0, "too_close_to_tell": 6}, "on_each_pair's_order": {"agree": 0, "disagree": 0, "too_close_to_tell": 15}}, "r²SCAN+rVV10 against rev-vdW-DF2": {"on_each_member's_sign": {"agree": 1, "disagree": 0, "too_close_to_tell": 5}, "on_each_pair's_order": {"agree": 4, "disagree": 0, "too_close_to_tell": 11}, "mean_difference": -12.5, "mean_absolute_difference_as_percent_of_the_mean_size": 42.9, "mean_absolute_difference_in_changes_between_members_as_percent_of_their_mean_size": 51.7}, "optB88-vdW against rev-vdW-DF2": {"on_each_member's_sign": {"agree": 0, "disagree": 0, "too_close_to_tell": 6}, "on_each_pair's_order": {"agree": 0, "disagree": 0, "too_close_to_tell": 15}, "mean_difference": -29.2, "mean_absolute_difference_as_percent_of_the_mean_size": 100.0, "mean_absolute_difference_in_changes_between_members_as_percent_of_their_mean_size": 100.0}, "RPBE against rev-vdW-DF2": {"on_each_member's_sign": {"agree": 0, "disagree": 0, "too_close_to_tell": 6}, "on_each_pair's_order": {"agree": 0, "disagree": 0, "too_close_to_tell": 15}, "mean_difference": -29.2, "mean_absolute_difference_as_percent_of_the_mean_size": 100.0, "mean_absolute_difference_in_changes_between_members_as_percent_of_their_mean_size": 100.0}}}]}